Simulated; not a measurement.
{"material": "I-42d SiO₂(110) on P6₃mc InN(10-10)", "family": "junctions of semiconductors and insulators", "design": {"substrate": "InN", "film": "SiO2 I-42d", "fit": 1}, "method": "One abrupt interface between two stoichiometric slabs in vacuum, at 0 K, with the film strained to the substrate. Indices are on the axes of each space group's standard setting. Each crystal was relaxed beforehand in r²SCAN+rVV10 in VASP. The learned potential PET-MAD ranked its faces and endings, and with D3 chose the arrangement, and but for magnetic metals and some other magnets set the film's thinning and inner displacements and each slab's far face, which DFT holds as they are. r²SCAN+rVV10 in our DFT code (PAW, 480 eV, dipole correction) relaxed up to 6 Å on each side of the interface, and the same atoms of each slab alone, for up to three pairs of endings. The values are those of the pair with the highest work of separation less the cost of its two cuts, which is the potential's less what the bare slabs gain in DFT. Band edges are those of the unstrained bulk crystals in HSE06, plus any spin–orbit shift from r²SCAN in VASP, lined up by the atoms' potentials in each slab's middle, and followed to the interface along any field there.", "check_against_measurements": {"summary": "The valence offsets were compared with published measurements on 103 pairs, whatever face was measured, and the conduction offsets on 40, many of them derived from measured gaps. They were 0.91 and 0.93 eV off (root mean square). Half of the valence offsets were within 0.38 eV, but 19 missed by over 1 eV, and the worst by 3.9 eV. Sorted afterwards, those with a face that is said to be made neutral by a partly filled plane, or with a warning of a field, did no better than predicting no change, and those with a gap of over 6 eV were about 1.2 eV off. The work and the dipole are unchecked. About a fifth of the library was added after this comparison: most of its magnets, ordered alloys and semimetals, every crystal of over 24 atoms, and those with Pr, Nd or a noble gas.", "properties": {"valence offset": {"bar": "missed, with a mean error in a change of 0.92 eV, against a bar of 0.35 and 1.76 for predicting no change", "least_change_taken_as_resolved": "0.95 eV"}, "conduction offset": {"bar": "missed, with a mean error in a change of 0.70 eV, against a bar of 0.35 and 1.42 for predicting no change", "least_change_taken_as_resolved": "0.95 eV"}}}, "known_limit": "Our DFT code often warns that a k-mesh, which is shifted off Γ, lacks the crystal's symmetry. For 107 bulk crystals with that warning, the HSE06 gaps were within 0.1 eV of VASP's. Its effect on the slabs is untested.", "warnings": ["Nothing tests how far the two crystals would react in time, or whether this interface could be grown. Other faces, endings or oxygen contents can give very different values."], "caution": "Some of these results are doubtful; see the notes after them.", "substrate": {"formula": "InN", "space_group": "P6_3mc", "lattice_lengths_A": [3.54, 3.54, 5.723], "face": "(10-10)", "cells_in_the_ending": 1, "outer_planes_before_relaxing": "InN, InN at 1.0 Å", "on_the_relaxed_bare_face": "each element's outermost atom lies at a depth of 0.0 Å for N and 0.3 Å for In", "hse06_gap_eV": 0.68, "r2scan_rvv10_gap_without_spin_orbit_coupling_eV": 0.04, "spin_orbit_coupling_included": true, "bare_ionisation_energy_eV": 5.9, "bare_electron_affinity_eV": 5.21}, "film": {"formula": "SiO2", "space_group": "I-42d", "lattice_lengths_A": [4.886, 4.886, 7.298], "face": "(110)", "cells_in_the_ending": 1, "outer_planes_before_relaxing": "O, Si at 0.5 Å, O at 1.0 Å, O at 1.7 Å", "on_the_relaxed_bare_face": "each element's outermost atom lies at a depth of 0.0 Å for O and 1.2 Å for Si", "note": "The lattice lengths are the unstrained crystal's, and the bare levels the strained film's.", "hse06_gap_eV": 7.83, "r2scan_rvv10_gap_without_spin_orbit_coupling_eV": 6.53, "spin_orbit_coupling_included": false, "bare_ionisation_energy_eV": 9.66, "bare_electron_affinity_eV": 1.83}, "fit": "3 cells of SiO₂(110) on 4 of InN(10-10), with [1-10] along [1-210], in 81.0 Å² and 227 atoms; the film is strained by +4.6% and +2.5% in the plane and −2.7% along its normal", "values": {"valence_offset_eV": -3.42, "conduction_offset_eV": 3.73, "work_of_separation_J_per_m2": 1.54, "shortest_distance_across_A": 1.72, "interface_dipole_eV": 0.35, "alignment": "straddling (type I), with the lower conduction edge in InN and the higher valence edge in InN"}, "standard_errors": {}, "definitions": {"valence_offset_eV": "The film's valence edge less the substrate's.", "conduction_offset_eV": "The film's conduction edge less the substrate's.", "work_of_separation_J_per_m2": "The energy to part the interface into two relaxed slabs, with the film still strained.", "shortest_distance_across_A": "The shortest distance between an atom of the substrate and one of the film.", "interface_dipole_eV": "How far joining raises the film's levels against the substrate's, from where a common vacuum level puts them."}, "search": ["the learned potential PET-MAD, with D3's dispersion, relaxed 32 placings, and has a work of separation of 1.52 J/m² for this one", "InN ends, before relaxing and in one cell of its face, in InN, InN at 1.0 Å", "SiO₂ ends, before relaxing and in one cell of its face, in O, Si at 0.5 Å, O at 1.0 Å, O at 1.7 Å"], "other_endings": [], "bonding": "shortest distance across 1.72 Å (Si–N, the film's atom first); contacts within 1.17 times their covalent radii and 0.7 Å of both atoms' shortest: Si–N 2.5 per nm² at 1.72–1.77 Å, O–In 2.5 per nm² at 2.06–2.12 Å", "structure": {"cell_A": [[-7.081, 0.0, 0.0], [-3.54, -11.446, 0.0], [0.0, 0.0, 56.0]], "symbols": "In N In N In N In N In N In N In N In N In N In N In N In N In N In N In N In N In N In N In N In N In N In N In N In N In N In N In N In N In N In N In N In N In N In N In N In N In N In N In N In N In N In N In N In N In N In N In N In N In N In N In N In N In N In N In N In N In N In N In N In N In N In N In N In N O Si O O Si O O Si O O Si O O Si O O Si O O Si O O Si O O Si O O Si O O Si O O Si O O Si O O Si O O Si O O Si O O Si O O Si O O Si O O Si O O Si O O Si O O Si O O Si O O Si O O Si O O Si O O Si O O Si O O Si O O Si O O Si O O Si O", "substrate_atoms": 128, "positions_from_the_learned_potential_A": [[-5.31, -5.89, 7.47], [-5.31, -2.18, 7.19], [-7.08, -2.84, 8.12], [-7.08, -5.0, 8.2], [-3.54, -5.73, 10.3], [-3.54, -2.16, 10.23], [-5.31, -2.84, 11.25], [-5.31, -5.01, 11.26], [-5.31, -5.71, 13.31], [-5.31, -2.16, 13.31], [-7.08, -2.85, 14.33], [-7.08, -5.02, 14.33], [-3.54, -5.71, 16.37], [-3.54, -2.16, 16.37], [-5.31, -2.85, 17.4], [-5.31, -5.02, 17.4], [-5.31, -5.71, 19.44], [-5.31, -2.16, 19.44], [-7.08, -2.85, 20.46], [-7.08, -5.02, 20.46], [-3.54, -5.71, 22.51], [-3.54, -2.16, 22.51], [-5.31, -2.85, 23.53], [-5.31, -5.02, 23.53], [-5.32, -5.67, 25.61], [-5.33, -2.16, 25.57], [-7.11, -2.88, 26.54], [-7.14, -5.04, 26.6], [-3.64, -5.71, 28.75], [-3.64, -2.01, 28.63], [-5.46, -2.69, 29.63], [-5.36, -4.66, 29.23], [-8.85, -5.89, 7.47], [-1.77, -2.18, 7.19], [-3.54, -2.84, 8.12], [-3.54, -5.0, 8.2], [-7.08, -5.73, 10.3], [-7.08, -2.16, 10.23], [-1.77, -2.84, 11.25], [-1.77, -5.01, 11.26], [-1.77, -5.71, 13.31], [-1.77, -2.16, 13.31], [-3.54, -2.85, 14.33], [-3.54, -5.02, 14.33], [-7.08, -5.71, 16.37], [-7.08, -2.16, 16.37], [-1.77, -2.85, 17.4], [-1.77, -5.02, 17.4], [-1.77, -5.71, 19.44], [-1.77, -2.16, 19.44], [-3.54, -2.85, 20.46], [-3.54, -5.02, 20.46], [-7.08, -5.71, 22.51], [-7.08, -2.16, 22.51], [-1.77, -2.85, 23.53], [-1.77, -5.02, 23.53], [-1.8, -5.7, 25.57], [-1.82, -2.15, 25.57], [-3.59, -2.87, 26.61], [-3.52, -5.03, 26.64], [-7.09, -5.63, 28.72], [-7.2, -2.05, 28.51], [-1.85, -2.71, 29.45], [-1.83, -4.87, 29.79], [-1.77, -0.17, 7.47], [-5.31, -7.91, 7.19], [-7.08, -8.57, 8.12], [-7.08, -10.72, 8.2], [-7.08, -0.01, 10.3], [-3.54, -7.89, 10.23], [-5.31, -8.56, 11.25], [-5.31, -10.73, 11.26], [-5.31, -11.44, 13.31], [-5.31, -7.88, 13.31], [-7.08, -8.57, 14.33], [-7.08, -10.74, 14.33], [-3.54, -11.44, 16.37], [-3.54, -7.88, 16.37], [-5.31, -8.57, 17.4], [-5.31, -10.74, 17.4], [-5.31, -11.44, 19.44], [-5.31, -7.88, 19.44], [-7.08, -8.57, 20.46], [-7.08, -10.74, 20.46], [-3.54, -11.44, 22.51], [-3.54, -7.88, 22.51], [-5.31, -8.57, 23.53], [-5.31, -10.74, 23.53], [-5.29, -11.43, 25.58], [-5.29, -7.84, 25.56], [-7.06, -8.52, 26.55], [-7.07, -10.69, 26.58], [-3.54, -11.38, 28.7], [-3.38, -7.87, 28.49], [-5.2, -8.6, 29.48], [-5.23, -10.64, 29.66], [-5.31, -0.17, 7.47], [-8.85, -7.91, 7.19], [-3.54, -8.57, 8.12], [-3.54, -10.72, 8.2], [-3.54, -0.01, 10.3], [-7.08, -7.89, 10.23], [-8.85, -8.56, 11.25], [-8.85, -10.73, 11.26], [-8.85, -11.44, 13.31], [-8.85, -7.88, 13.31], [-3.54, -8.57, 14.33], [-3.54, -10.74, 14.33], [-7.08, -11.44, 16.37], [-7.08, -7.88, 16.37], [-8.85, -8.57, 17.4], [-8.85, -10.74, 17.4], [-8.85, -11.44, 19.44], [-8.85, -7.88, 19.44], [-3.54, -8.57, 20.46], [-3.54, -10.74, 20.46], [-7.08, -11.44, 22.51], [-7.08, -7.88, 22.51], [-8.85, -8.57, 23.53], [-8.85, -10.74, 23.53], [-8.83, -11.44, 25.57], [-8.81, -7.86, 25.53], [-3.5, -8.58, 26.48], [-3.5, -10.74, 26.6], [-6.91, -11.34, 28.63], [-7.05, -7.81, 28.64], [-8.79, -8.7, 29.42], [-8.7, -10.79, 29.8], [-3.27, -5.0, 48.81], [-4.37, -4.28, 48.06], [-5.84, -4.84, 47.75], [-4.23, -2.85, 47.34], [-3.04, -1.97, 46.67], [-5.48, -6.78, 46.05], [-7.22, -4.84, 45.53], [-1.34, -3.95, 44.92], [-2.52, -4.93, 44.41], [-4.29, -6.84, 43.73], [-3.08, -5.89, 43.23], [-5.4, -3.02, 42.72], [-3.64, -4.93, 42.06], [-4.85, -3.98, 41.55], [-6.06, -4.93, 41.04], [-4.29, -3.02, 40.37], [-3.08, -2.08, 39.87], [-5.4, -6.83, 39.36], [-7.18, -4.93, 38.69], [-1.31, -3.98, 38.19], [-2.52, -4.93, 37.68], [-4.29, -6.84, 37.01], [-3.08, -5.89, 36.51], [-5.33, -2.91, 35.99], [-3.69, -4.94, 35.32], [-4.82, -3.89, 34.81], [-6.19, -4.64, 34.33], [-4.21, -3.01, 33.58], [-3.12, -2.07, 32.81], [-5.3, -6.64, 33.07], [-7.42, -5.04, 32.05], [-1.85, -4.78, 31.5], [-2.94, -5.79, 32.17], [-6.81, -1.18, 48.81], [-0.83, -0.46, 48.06], [-2.3, -1.02, 47.75], [-4.23, -10.48, 47.34], [-3.04, -9.6, 46.67], [-1.94, -2.97, 46.05], [-3.68, -1.03, 45.53], [-4.88, -0.14, 44.92], [-6.06, -1.12, 44.41], [-7.83, -3.02, 43.73], [-6.62, -2.08, 43.23], [-5.4, -10.65, 42.72], [-7.18, -1.11, 42.06], [-1.31, -0.17, 41.55], [-2.52, -1.11, 41.04], [-4.29, -10.65, 40.37], [-3.08, -9.71, 39.87], [-1.86, -3.02, 39.36], [-3.64, -1.11, 38.69], [-4.85, -0.17, 38.19], [-6.06, -1.11, 37.68], [-7.83, -3.02, 37.01], [-6.62, -2.08, 36.51], [-5.55, -10.76, 35.86], [-7.19, -1.11, 35.33], [-1.3, -0.2, 34.7], [-2.26, -1.25, 33.9], [-4.26, -10.56, 33.63], [-3.04, -9.61, 33.2], [-2.25, -3.16, 31.85], [-3.75, -0.98, 31.77], [-5.16, -0.21, 31.35], [-6.19, -1.43, 31.15], [-6.81, -8.81, 48.81], [-7.91, -8.09, 48.06], [-9.38, -8.65, 47.75], [-7.77, -6.66, 47.34], [-6.58, -5.78, 46.67], [-9.02, -10.6, 46.05], [-3.68, -8.66, 45.53], [-4.88, -7.77, 44.92], [-6.06, -8.75, 44.41], [-7.83, -10.65, 43.73], [-6.62, -9.71, 43.23], [-8.94, -6.83, 42.72], [-7.18, -8.74, 42.06], [-8.39, -7.8, 41.55], [-9.6, -8.74, 41.04], [-7.83, -6.84, 40.37], [-6.62, -5.89, 39.87], [-8.94, -10.65, 39.36], [-3.64, -8.74, 38.69], [-4.85, -7.8, 38.19], [-6.06, -8.74, 37.68], [-7.83, -10.65, 37.01], [-6.62, -9.71, 36.51], [-8.93, -6.83, 36.06], [-7.11, -8.7, 35.36], [-8.35, -7.8, 34.92], [-9.53, -8.8, 34.45], [-7.8, -6.82, 33.77], [-6.66, -5.79, 33.3], [-9.0, -10.54, 32.5], [-3.49, -8.43, 32.15], [-4.12, -6.92, 32.01], [-4.79, -6.89, 30.57]], "relaxed_positions_A": [[-5.31, -5.89, 7.47], [-5.31, -2.18, 7.19], [-7.08, -2.84, 8.12], [-7.08, -5.0, 8.2], [-3.54, -5.73, 10.3], [-3.54, -2.16, 10.23], [-5.31, -2.84, 11.25], [-5.31, -5.01, 11.26], [-5.31, -5.71, 13.31], [-5.31, -2.16, 13.31], [-7.08, -2.85, 14.33], [-7.08, -5.02, 14.33], [-3.54, -5.71, 16.37], [-3.54, -2.16, 16.37], [-5.31, -2.85, 17.4], [-5.31, -5.02, 17.4], [-5.31, -5.71, 19.44], [-5.31, -2.16, 19.44], [-7.08, -2.85, 20.46], [-7.08, -5.02, 20.46], [-3.54, -5.71, 22.51], [-3.54, -2.16, 22.51], [-5.31, -2.85, 23.53], [-5.31, -5.02, 23.53], [-5.32, -5.66, 25.61], [-5.33, -2.16, 25.57], [-7.11, -2.87, 26.54], [-7.13, -5.03, 26.61], [-3.64, -5.69, 28.75], [-3.63, -2.03, 28.64], [-5.46, -2.7, 29.62], [-5.35, -4.69, 29.32], [-8.85, -5.89, 7.47], [-1.77, -2.18, 7.19], [-3.54, -2.84, 8.12], [-3.54, -5.0, 8.2], [-7.08, -5.73, 10.3], [-7.08, -2.16, 10.23], [-1.77, -2.84, 11.25], [-1.77, -5.01, 11.26], [-1.77, -5.71, 13.31], [-1.77, -2.16, 13.31], [-3.54, -2.85, 14.33], [-3.54, -5.02, 14.33], [-7.08, -5.71, 16.37], [-7.08, -2.16, 16.37], [-1.77, -2.85, 17.4], [-1.77, -5.02, 17.4], [-1.77, -5.71, 19.44], [-1.77, -2.16, 19.44], [-3.54, -2.85, 20.46], [-3.54, -5.02, 20.46], [-7.08, -5.71, 22.51], [-7.08, -2.16, 22.51], [-1.77, -2.85, 23.53], [-1.77, -5.02, 23.53], [-1.8, -5.7, 25.57], [-1.82, -2.15, 25.57], [-3.59, -2.87, 26.61], [-3.52, -5.02, 26.64], [-7.08, -5.63, 28.73], [-7.2, -2.05, 28.51], [-1.85, -2.7, 29.47], [-1.83, -4.86, 29.79], [-1.77, -0.17, 7.47], [-5.31, -7.91, 7.19], [-7.08, -8.57, 8.12], [-7.08, -10.72, 8.2], [-7.08, -0.01, 10.3], [-3.54, -7.89, 10.23], [-5.31, -8.56, 11.25], [-5.31, -10.73, 11.26], [-5.31, -11.44, 13.31], [-5.31, -7.88, 13.31], [-7.08, -8.57, 14.33], [-7.08, -10.74, 14.33], [-3.54, -11.44, 16.37], [-3.54, -7.88, 16.37], [-5.31, -8.57, 17.4], [-5.31, -10.74, 17.4], [-5.31, -11.44, 19.44], [-5.31, -7.88, 19.44], [-7.08, -8.57, 20.46], [-7.08, -10.74, 20.46], [-3.54, -11.44, 22.51], [-3.54, -7.88, 22.51], [-5.31, -8.57, 23.53], [-5.31, -10.74, 23.53], [-5.29, -11.43, 25.59], [-5.29, -7.84, 25.57], [-7.06, -8.52, 26.55], [-7.08, -10.68, 26.58], [-3.53, -11.38, 28.7], [-3.39, -7.86, 28.51], [-5.22, -8.61, 29.47], [-5.23, -10.66, 29.67], [-5.31, -0.17, 7.47], [-8.85, -7.91, 7.19], [-3.54, -8.57, 8.12], [-3.54, -10.72, 8.2], [-3.54, -0.01, 10.3], [-7.08, -7.89, 10.23], [-8.85, -8.56, 11.25], [-8.85, -10.73, 11.26], [-8.85, -11.44, 13.31], [-8.85, -7.88, 13.31], [-3.54, -8.57, 14.33], [-3.54, -10.74, 14.33], [-7.08, -11.44, 16.37], [-7.08, -7.88, 16.37], [-8.85, -8.57, 17.4], [-8.85, -10.74, 17.4], [-8.85, -11.44, 19.44], [-8.85, -7.88, 19.44], [-3.54, -8.57, 20.46], [-3.54, -10.74, 20.46], [-7.08, -11.44, 22.51], [-7.08, -7.88, 22.51], [-8.85, -8.57, 23.53], [-8.85, -10.74, 23.53], [-8.83, -11.44, 25.57], [-8.82, -7.86, 25.53], [-3.5, -8.57, 26.49], [-3.49, -10.73, 26.61], [-6.92, -11.35, 28.63], [-7.06, -7.81, 28.64], [-8.79, -8.69, 29.44], [-8.7, -10.79, 29.81], [-3.27, -5.02, 48.81], [-4.37, -4.3, 48.06], [-5.84, -4.86, 47.75], [-4.23, -2.86, 47.34], [-3.04, -1.99, 46.67], [-5.48, -6.8, 46.05], [-7.22, -4.86, 45.53], [-1.34, -3.97, 44.92], [-2.52, -4.95, 44.41], [-4.29, -6.86, 43.73], [-3.08, -5.91, 43.23], [-5.4, -3.04, 42.72], [-3.64, -4.95, 42.05], [-4.85, -4.0, 41.55], [-6.06, -4.95, 41.04], [-4.29, -3.04, 40.37], [-3.08, -2.09, 39.87], [-5.4, -6.85, 39.36], [-7.18, -4.95, 38.69], [-1.31, -4.0, 38.19], [-2.52, -4.95, 37.68], [-4.29, -6.86, 37.01], [-3.08, -5.91, 36.5], [-5.33, -2.93, 36.0], [-3.69, -4.96, 35.33], [-4.83, -3.91, 34.81], [-6.2, -4.65, 34.34], [-4.21, -3.02, 33.6], [-3.13, -2.09, 32.82], [-5.29, -6.64, 33.1], [-7.43, -5.07, 32.06], [-1.86, -4.79, 31.5], [-2.95, -5.81, 32.16], [-6.81, -1.2, 48.81], [-0.83, -0.48, 48.06], [-2.3, -1.04, 47.75], [-4.23, -10.49, 47.34], [-3.04, -9.62, 46.67], [-1.94, -2.98, 46.05], [-3.68, -1.05, 45.53], [-4.88, -0.15, 44.92], [-6.06, -1.13, 44.41], [-7.83, -3.04, 43.73], [-6.62, -2.09, 43.23], [-5.4, -10.67, 42.72], [-7.18, -1.13, 42.05], [-1.31, -0.19, 41.55], [-2.52, -1.13, 41.04], [-4.29, -10.67, 40.37], [-3.08, -9.72, 39.87], [-1.86, -3.04, 39.36], [-3.64, -1.13, 38.69], [-4.85, -0.19, 38.19], [-6.06, -1.13, 37.68], [-7.83, -3.04, 37.01], [-6.62, -2.09, 36.5], [-5.54, -10.78, 35.87], [-7.19, -1.13, 35.33], [-1.3, -0.22, 34.7], [-2.27, -1.26, 33.92], [-4.26, -10.58, 33.64], [-3.04, -9.63, 33.2], [-2.25, -3.18, 31.88], [-3.75, -1.0, 31.78], [-5.17, -0.22, 31.34], [-6.19, -1.44, 31.17], [-6.81, -8.83, 48.81], [-7.91, -8.11, 48.06], [-9.38, -8.67, 47.75], [-7.77, -6.68, 47.34], [-6.58, -5.8, 46.67], [-9.02, -10.61, 46.05], [-3.68, -8.68, 45.53], [-4.88, -7.78, 44.92], [-6.06, -8.77, 44.41], [-7.83, -10.67, 43.73], [-6.62, -9.72, 43.23], [-8.94, -6.85, 42.72], [-7.18, -8.76, 42.05], [-8.39, -7.82, 41.55], [-9.6, -8.76, 41.04], [-7.83, -6.86, 40.37], [-6.62, -5.91, 39.87], [-8.94, -10.67, 39.36], [-3.64, -8.76, 38.69], [-4.85, -7.82, 38.19], [-6.06, -8.76, 37.68], [-7.83, -10.67, 37.01], [-6.62, -9.72, 36.5], [-8.93, -6.84, 36.06], [-7.1, -8.72, 35.36], [-8.35, -7.82, 34.91], [-9.52, -8.83, 34.47], [-7.79, -6.85, 33.76], [-6.66, -5.8, 33.3], [-9.0, -10.57, 32.52], [-3.47, -8.44, 32.18], [-4.13, -6.94, 32.01], [-4.84, -6.95, 30.61]], "largest_force_eV_per_A": 0.072}, "notes_on_the_results": {"warnings": ["r²SCAN all but closes InN's gap, so its edges are less sure.", "The joined cell has rearranged, moving an atom of O in SiO₂ by 2.2 Å, and another search could end elsewhere.", "Alone, the slab of SiO₂ has rearranged, moving an atom of O by 2.8 Å. Its bare levels are that slab's, and the work is measured against it."]}, "run_times": ["structure search with the learned potential PET-MAD and D3 (227 atoms): 507 s on 16 vCPUs (Intel Xeon).", "r²SCAN+rVV10 potentials and edges of a bulk crystal in our DFT code, 2 runs (4 to 6 atoms): 4 to 6 s each on 16 vCPUs (AMD EPYC).", "HSE06 band edges of a bulk crystal in our DFT code, 2 runs (4 to 6 atoms): 6 to 8 s each on 16 vCPUs (AMD EPYC).", "r²SCAN+rVV10 relaxation of a slab in our DFT code, 3 runs (99 to 227 atoms): 100 to 865 s each on 16 vCPUs (AMD EPYC, Intel Xeon).", "r²SCAN+rVV10 single point of a slab in our DFT code, 3 runs (99 to 227 atoms): 48 to 295 s each on 16 vCPUs (AMD EPYC)."]}